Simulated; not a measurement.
{"subject": "Diffusion of N as an interstitial along the coincidence interface of tetragonal WSi2(110) with Ti-terminated TiN(111)", "series": ["Interstitials diffusing along the coincidence interface of tetragonal WSi2(110) with Ti-terminated TiN(111), in which the moving element changes", "Diffusion of N as an interstitial along interfaces of WSi2 (C11b), in which the liner or cap changes"], "method": "Plane-wave PAW r²SCAN, at a cutoff of 510 eV, with no spin–orbit coupling, zero-point energy, tunnelling or entropy. The periodic cell has 135 sites and one defect, 9.0 Å from its images. Its size is fixed, as are the atoms at its second interface, 13.6 Å away through the WSi2 and 9.6 Å on the other side. The perfect crystal's cell has 81 sites, and meshes that are about as dense. The perfect crystal's lowest form was also relaxed in r²SCAN in a cell of 432 sites. That changes its lowest energy by -0.07 eV in r²SCAN, -0.06 eV in PBEsol and -0.06 eV in RPBE, and the segregation energies count from there. The perfect crystal's barriers are still the smaller cell's. A learned potential proposed the defect's forms and the hops between them, some of several atoms at once, from 4.5 Å into the WSi2, where heights are negative, to 1.0 Å beyond the interface. The guest wasn't tried on the sites of the TiN or inside that, where it may lie lower. An optimiser of ours then relaxed on r²SCAN's forces the forms that might be lowest, and the forms and saddles of the lowest routes, aiming at 0.03 eV/Å, on 6 k-points and with a Gaussian smearing of 0.25 eV. Those runs had no spin. Hops in which atoms pass from site to site in a ring round the cell, or that take an antisite about half its width from the rest of the defect, were left out. Each relaxed hop was traced from end to end, in steps that move no atom by more than about 1 Å, so a short one may have no points but its ends and its top. No frequencies were calculated. Each energy is a single point on 35 k-points, with a search for lower electronic states, extrapolated from a smearing of 0.15 eV. There the program solves a few k-points and interpolates to the rest, and the search's trials take a coarser mesh. The other methods are such single points on r²SCAN's deciding structures, on 35 k-points, scaled to their own volume of WSi2: PBEsol (480 eV, lengths × 0.9988) and RPBE (480 eV, lengths × 1.011). Lengths, charges and moments are r²SCAN's. A route is a chain of hops that carries N on without end, at least partly along the named direction, and its migration barrier is its highest point over that defect's lowest form. Each migration barrier counts from the lowest state in its own cell, so where the interface binds the mover it can have a higher one than the crystal and still carry more.", "known_errors": "In random cases without a gap, a second search, twice as hard and on another potential, changed the easiest direction's value by 0.03 eV on average (2% of the mean value), and by over 0.1 eV in 4 of 32, and the other direction's by 0.02 eV on average (1% of the mean value), and by over 0.1 eV in 3 of 32. In tests, mostly of metals' grain boundaries, a new search in a cell of about twice the area changed the easiest direction's value by 0.15 eV on average (8% of the mean value), and by over 0.1 eV in 7 of 12, and the other direction's by 0.13 eV on average (6% of the mean value), and by over 0.1 eV in 3 of 11. One ordered boundary or interface at 0 K isn't a real one, which is more disordered and has many routes. In MoSi2 and WSi2 a defect's energy can converge slowly with the cell's size. So a weak binding's sign may differ at a lower coverage. ", "lab_check": "This sort missed its lab check, of activation energies along wires' interfaces. Differences between liners or caps were off by 0.39 eV, or 128% of their measured size. Real liners and caps are often amorphous, and ours are crystals.", "clean_interface": {"method": "r²SCAN", "surface_cells_of_wire_and_partner": [4, 9], "angle_between_their_shortest_lattice_vectors_deg": 0.2, "wire_strain_percent": 0, "partner_principal_strains_percent": [1.2, 0.4], "wire_thickness_A": 13.6, "partner_thickness_A": 9.6, "wire_atoms_in_a_full_layer": 12, "wire_atoms_added_at_the_interface": 0, "wires_outer_layers": [{"atoms": 12, "spacing_from_the_partners_first_layer_A": 2.34}], "pairs_across_the_interface": {"Si-N": {"shortest_A": 3.49}, "Si-Ti": {"shortest_A": 2.46, "within_3.25_A": {"pairs_per_nm2": 19.7, "mean_A": 2.66}}, "W-N": {"shortest_A": 3.62}, "W-Ti": {"shortest_A": 2.55, "within_3.86_A": {"pairs_per_nm2": 26.8, "mean_A": 3.32}}}, "work_of_separation_J_m2": 4.49, "work_of_parting_one_layer_within_the_wire_J_m2": 4.3, "found_by": "learned potentials' searches over translations and the number of the wire's formula units, with the lowest forms relaxed in r²SCAN. The orientation and termination were chosen, and the interface was kept sharp."}, "in_the_perfect_crystal": [{"defect": "N as an interstitial", "searched": {"PET-MAD": {"starts": 34, "forms": 4, "paths": 74}, "r²SCAN": {"forms": 3, "paths": 3}}, "forms": [{"form": "A", "N": {"neighbours_A": {"Si": [1.76, 1.76], "W": [2.04, 2.04]}, "next_atom_beyond_those_A": 2.51, "Voronoi_volume_A3": 8.5, "Bader_charge_e": -2.2}, "over_the_lowest_form_eV": {"r²SCAN": 0.0}}, {"form": "B", "N": {"neighbours_A": {"Si": [1.72, 1.72], "W": [1.98]}, "next_atom_beyond_those_A": 2.37, "Voronoi_volume_A3": 9.6, "Bader_charge_e": -2.15}, "over_the_lowest_form_eV": {"r²SCAN": 0.58}}, {"form": "C", "N": {"neighbours_A": {"Si": [1.73, 1.73], "W": [2.02, 2.03]}, "next_atom_beyond_those_A": 2.78, "Voronoi_volume_A3": 9.3, "Bader_charge_e": -2.15}, "over_the_lowest_form_eV": {"r²SCAN": 0.6}}], "main_hops": [{"hop": 1, "between_forms": ["B", "C"], "atoms_that_move_A": [["N", 0.56]], "N_at_the_top": {"neighbours_A": {"Si": [1.72, 1.72], "W": [1.98, 2.17]}, "next_atom_beyond_those_A": 2.71, "Voronoi_volume_A3": 9.6, "Bader_charge_e": -2.14}, "top_over_its_two_ends_eV": {"r²SCAN": [0.06, 0.04]}, "top_over_the_lowest_form_eV": {"r²SCAN": 0.64}}, {"hop": 2, "between_forms": ["B", "B"], "atoms_that_move_A": [["N", 0.85]], "N_at_the_top": {"neighbours_A": {"Si": [1.72, 1.72], "W": [1.98, 2.18]}, "next_atom_beyond_those_A": 2.69, "Voronoi_volume_A3": 9.6, "Bader_charge_e": -2.14}, "top_over_its_two_ends_eV": {"r²SCAN": [0.06, 0.06]}, "top_over_the_lowest_form_eV": {"r²SCAN": 0.64}}, {"hop": 3, "between_forms": ["C", "A"], "atoms_that_move_A": [["N", 1.19]], "N_at_the_top": {"neighbours_A": {"Si": [1.74, 1.96], "W": [1.97, 1.97]}, "next_atom_beyond_those_A": 2.37, "Voronoi_volume_A3": 8.9, "Bader_charge_e": -2.04}, "top_over_its_two_ends_eV": {"r²SCAN": [0.28, 0.89]}, "top_over_the_lowest_form_eV": {"r²SCAN": 0.89}}], "lowest_route_in_any_direction": {"hops_in_a_repeat": 5, "repeat_A": 3.21, "highest_hop": 3, "migration_barrier_eV": {"r²SCAN": 0.89, "PBEsol": 0.86, "RPBE": 0.81}}}], "at_the_interface": [{"defect": "N as an interstitial", "searched": {"PET-MAD": {"starts": 139, "forms": 48, "paths": 159}, "r²SCAN": {"forms": 10, "paths": 9, "further_tops_looked_at": 10}}, "forms": [{"form": "A", "N": {"height_A": 0.15, "neighbours_A": {"Si": [1.75], "Ti": [1.98, 2.06, 2.07], "W": [2.17]}, "next_atom_beyond_those_A": 2.7, "Voronoi_volume_A3": 9.1, "Bader_charge_e": -1.99}, "over_the_lowest_form_eV": {"r²SCAN": 0.0}}, {"form": "B", "N": {"height_A": 0.12, "neighbours_A": {"Si": [1.74], "Ti": [1.96, 2.07, 2.09], "W": [2.17]}, "next_atom_beyond_those_A": 2.42, "Voronoi_volume_A3": 8.9, "Bader_charge_e": -1.98}, "over_the_lowest_form_eV": {"r²SCAN": 0.34}}, {"form": "C", "N": {"height_A": 0.22, "neighbours_A": {"Si": [1.76], "Ti": [1.94, 2.04, 2.04], "W": [2.16]}, "next_atom_beyond_those_A": 2.75, "Voronoi_volume_A3": 9.0, "Bader_charge_e": -1.97}, "over_the_lowest_form_eV": {"r²SCAN": 0.43}}, {"form": "D", "N": {"height_A": 0.2, "neighbours_A": {"Ti": [1.94, 2.01, 2.02], "W": [2.0], "Si": [2.0], "N": [2.32]}, "next_atom_beyond_those_A": 2.73, "Voronoi_volume_A3": 8.9, "Bader_charge_e": -1.74}, "over_the_lowest_form_eV": {"r²SCAN": 0.89}}, {"form": "E", "N": {"height_A": 0.06, "neighbours_A": {"Si": [1.77], "Ti": [1.93, 2.13, 2.16], "W": [2.19]}, "next_atom_beyond_those_A": 2.46, "Voronoi_volume_A3": 9.4, "Bader_charge_e": -1.95}, "over_the_lowest_form_eV": {"r²SCAN": 1.05}}], "main_hops": [{"hop": 1, "between_forms": ["B", "C"], "atoms_that_move_A": [["N", 1.61]], "N_at_the_top": {"height_A": -0.05, "neighbours_A": {"Si": [1.92, 1.93], "Ti": [2.0, 2.01], "W": [2.06]}, "next_atom_beyond_those_A": 2.65, "Voronoi_volume_A3": 9.2, "Bader_charge_e": -2.07}, "top_over_its_two_ends_eV": {"r²SCAN": [0.82, 0.73]}, "top_over_the_lowest_form_eV": {"r²SCAN": 1.15}}, {"hop": 2, "between_forms": ["E", "D"], "atoms_that_move_A": [["N", 1.48]], "N_at_the_top": {"height_A": -0.05, "neighbours_A": {"Si": [1.91, 2.08], "Ti": [1.98, 2.03], "W": [2.05]}, "next_atom_beyond_those_A": 2.55, "Voronoi_volume_A3": 9.3, "Bader_charge_e": -1.96}, "top_over_its_two_ends_eV": {"r²SCAN": [0.67, 0.83]}, "top_over_the_lowest_form_eV": {"r²SCAN": 1.72}}, {"hop": 3, "between_forms": ["E", "B"], "atoms_that_move_A": [["N", 1.79]], "N_at_the_top": {"height_A": 0.18, "neighbours_A": {"Si": [1.69], "Ti": [1.87, 2.0]}, "next_atom_beyond_those_A": 2.43, "Voronoi_volume_A3": 10.1, "Bader_charge_e": -1.85}, "top_over_its_two_ends_eV": {"r²SCAN": [1.04, 1.75]}, "top_over_the_lowest_form_eV": {"r²SCAN": 2.09}}], "lowest_route_along_[-111]": {"hops_in_a_repeat": 6, "repeat_A": {"[-111]": 4.57, "the normal to [-111]": 7.85}, "highest_hop": 3, "migration_barrier_eV": {"r²SCAN": 2.09, "PBEsol": 2.05, "RPBE": 1.88}}, "lowest_route_along_the_normal_to_[-111]": {"hops_in_a_repeat": 6, "repeat_A": {"[-111]": 4.57, "the normal to [-111]": 7.85}, "highest_hop": 3, "migration_barrier_eV": {"r²SCAN": 2.09, "PBEsol": 2.05, "RPBE": 1.88}}}], "result": {"in the perfect crystal": {"migration_barrier_eV": {"r²SCAN": 0.89, "PBEsol": 0.86, "RPBE": 0.81}}, "along [-111]": {"migration_barrier_eV": {"r²SCAN": 2.09, "PBEsol": 2.05, "RPBE": 1.88}}, "along the normal to [-111]": {"migration_barrier_eV": {"r²SCAN": 2.09, "PBEsol": 2.05, "RPBE": 1.88}}, "segregation_energy_eV_negative_if_bound": {"r²SCAN": -3.89, "PBEsol": -3.56, "RPBE": -3.39}, "easiest_top_over_the_lowest_state_in_the_perfect_crystal_eV": {"r²SCAN": -1.8, "PBEsol": -1.5, "RPBE": -1.51}, "easiest_direction_less_the_perfect_crystal_eV": {"r²SCAN": 1.2, "PBEsol": 1.2, "RPBE": 1.07}, "agreement": "The methods agree on the sign. In r²SCAN, PBEsol and RPBE the migration barrier is higher along the interface. They span 0.13 eV, or 11% of the largest.", "with_the_segregation_energy_counted": {"about": "That difference plus the segregation energy is the change in the activation energy of the flux that this defect carries, while it's dilute and in equilibrium with the perfect crystal. A strongly bound one soon fills its sites, and then gains less. Another defect may carry more.", "easiest_direction_less_the_perfect_crystal_eV": {"r²SCAN": -2.68, "PBEsol": -2.36, "RPBE": -2.33}, "agreement": "The methods agree on the sign. In r²SCAN, PBEsol and RPBE that flux has a lower activation energy along the interface. They span 0.35 eV, or 13% of the largest."}, "log10_rates": {"about": "The common logarithm of (kT/h) exp(−E/kT), per second, with that migration barrier as E. The prefactor is assumed, and entropies and correlation are left out, so it may be off by a few powers of ten. It's for a defect that is already there.", "at_100_C": {"easiest direction": {"r²SCAN": -15.3, "PBEsol": -14.8, "RPBE": -12.5, "spread": 2.8}, "perfect crystal": {"r²SCAN": 0.9, "PBEsol": 1.3, "RPBE": 2.0, "spread": 1.1}}, "at_400_C": {"easiest direction": {"r²SCAN": -2.5, "PBEsol": -2.2, "RPBE": -0.9, "spread": 1.6}, "perfect crystal": {"r²SCAN": 6.5, "PBEsol": 6.7, "RPBE": 7.1, "spread": 0.6}}}}, "structures": {"of": "N as an interstitial, at the interface, relaxed in r²SCAN", "cell_A": [[9.0291, 0.0, 0.0], [4.4596, 7.8509, 0.0], [1.1133, 0.648, 23.2139]], "interface_at_z_A": 11.61, "symbols": "W Si Si W Si Si W Si Si W Si Si N N N N N N N N N Ti Ti Ti Ti Ti Ti Ti Ti Ti W Si Si W Si Si W Si Si W Si Si W Si Si W Si Si W Si Si W Si Si W Si Si W Si Si W Si Si W Si Si W Si Si W Si Si W Si Si W Si Si W Si Si W Si Si W Si Si W Si Si Ti Ti Ti Ti Ti Ti Ti Ti Ti N N N N N N N N N Ti Ti Ti Ti Ti Ti Ti Ti Ti N N N N N N N N N Ti Ti Ti Ti Ti Ti Ti Ti Ti N", "lowest_form_A": [[2.15, 1.26, 22.36], [4.37, 2.55, 22.5], [11.16, 3.83, 22.22], [6.65, 1.26, 22.34], [8.94, 2.5, 22.19], [6.61, 3.85, 22.22], [4.37, 5.17, 22.34], [6.58, 6.55, 22.19], [13.4, 7.81, 22.52], [8.89, 5.18, 22.28], [11.2, 6.52, 22.19], [8.84, 7.82, 22.22], [10.4, 6.06, 18.76], [7.42, 0.82, 18.83], [8.9, 3.42, 18.77], [4.37, 6.05, 18.83], [1.39, 0.82, 18.82], [2.88, 3.44, 18.83], [7.36, 6.06, 18.77], [4.41, 0.82, 18.83], [5.9, 3.44, 18.82], [8.89, 5.18, 19.73], [10.36, 7.77, 19.97], [7.42, 2.59, 19.98], [11.87, 5.18, 19.97], [13.38, 7.79, 20.06], [10.4, 2.57, 19.94], [5.91, 5.18, 19.98], [7.37, 7.78, 19.94], [4.42, 2.57, 20.03], [6.63, 6.5, 1.34], [8.88, 7.81, 1.33], [2.14, 1.26, 1.39], [11.13, 6.49, 1.37], [13.41, 7.82, 1.4], [6.67, 1.27, 1.33], [4.42, 2.58, 1.37], [6.66, 3.89, 1.29], [4.39, 5.19, 1.33], [8.91, 2.58, 1.34], [11.16, 3.88, 1.33], [8.89, 5.19, 1.29], [7.77, 4.54, 3.61], [10.02, 5.85, 3.62], [7.75, 7.15, 3.6], [3.26, 4.54, 3.62], [5.52, 5.85, 3.6], [12.26, 7.15, 3.62], [5.55, 0.62, 3.61], [7.8, 1.94, 3.61], [5.52, 3.23, 3.62], [1.03, 0.62, 3.62], [3.3, 1.94, 3.63], [10.03, 3.24, 3.6], [8.92, 2.59, 5.88], [11.18, 3.9, 5.89], [8.88, 5.2, 5.87], [4.41, 2.59, 5.89], [6.66, 3.9, 5.87], [4.38, 5.19, 5.89], [11.14, 6.51, 5.87], [13.41, 7.83, 5.88], [6.66, 1.28, 5.88], [6.63, 6.52, 5.88], [8.89, 7.84, 5.88], [2.16, 1.28, 5.88], [1.04, 0.64, 8.12], [3.29, 1.94, 8.22], [10.04, 3.25, 8.16], [5.55, 0.64, 8.15], [7.79, 1.95, 8.16], [5.52, 3.25, 8.2], [3.26, 4.56, 8.16], [5.51, 5.86, 8.16], [12.25, 7.16, 8.1], [7.76, 4.55, 8.13], [10.04, 5.88, 8.11], [7.74, 7.18, 8.13], [6.64, 6.52, 10.36], [8.9, 7.71, 10.38], [2.03, 1.24, 10.52], [11.15, 6.51, 10.36], [13.38, 7.8, 10.19], [6.79, 1.22, 10.52], [4.41, 2.65, 10.41], [6.68, 3.92, 10.51], [4.36, 5.26, 10.53], [8.92, 2.61, 10.38], [11.16, 3.94, 10.52], [8.92, 5.2, 10.24], [4.4, 2.48, 13.01], [5.86, 5.15, 12.76], [7.38, 7.82, 12.79], [7.39, 2.57, 12.75], [8.87, 5.14, 12.71], [10.36, 7.82, 12.79], [10.42, 2.57, 12.77], [11.93, 5.16, 12.79], [13.4, 7.8, 12.68], [5.94, 1.68, 13.99], [7.38, 4.3, 13.92], [8.88, 6.91, 13.9], [8.91, 1.68, 13.9], [10.41, 4.3, 13.91], [11.92, 6.92, 13.92], [2.86, 1.68, 14.0], [4.39, 4.31, 13.96], [5.84, 6.91, 13.92], [4.4, 0.79, 15.2], [5.91, 3.45, 15.17], [7.38, 6.04, 15.08], [7.42, 0.8, 15.13], [8.9, 3.44, 15.07], [10.39, 6.04, 15.08], [1.39, 0.81, 15.13], [2.86, 3.44, 15.17], [4.37, 6.04, 15.13], [10.4, 7.79, 16.37], [7.41, 2.54, 16.37], [8.89, 5.17, 16.33], [13.39, 7.79, 16.38], [10.4, 2.54, 16.37], [11.91, 5.19, 16.37], [7.35, 7.79, 16.38], [4.4, 2.56, 16.41], [5.87, 5.19, 16.38], [8.88, 6.94, 17.58], [5.9, 1.69, 17.66], [7.37, 4.29, 17.57], [11.88, 6.92, 17.61], [8.92, 1.69, 17.61], [10.42, 4.3, 17.57], [5.87, 6.92, 17.6], [2.9, 1.69, 17.65], [4.38, 4.3, 17.66], [4.41, 0.95, 11.76]], "top_of_the_easiest_route_A": [[2.15, 1.26, 22.36], [4.37, 2.55, 22.5], [11.16, 3.83, 22.22], [6.65, 1.26, 22.34], [8.94, 2.5, 22.19], [6.61, 3.85, 22.22], [4.37, 5.17, 22.34], [6.58, 6.55, 22.19], [13.4, 7.81, 22.52], [8.89, 5.18, 22.28], [11.2, 6.52, 22.19], [8.84, 7.82, 22.22], [10.4, 6.06, 18.76], [7.42, 0.82, 18.83], [8.9, 3.42, 18.77], [4.37, 6.05, 18.83], [1.39, 0.82, 18.82], [2.88, 3.44, 18.83], [7.36, 6.06, 18.77], [4.41, 0.82, 18.83], [5.9, 3.44, 18.82], [8.89, 5.18, 19.73], [10.36, 7.77, 19.97], [7.42, 2.59, 19.98], [11.87, 5.18, 19.97], [13.38, 7.79, 20.06], [10.4, 2.57, 19.94], [5.91, 5.18, 19.98], [7.37, 7.78, 19.94], [4.42, 2.57, 20.03], [6.66, 6.45, 1.33], [8.9, 7.76, 1.32], [2.16, 1.21, 1.38], [11.15, 6.44, 1.36], [13.44, 7.77, 1.39], [6.69, 1.22, 1.33], [4.44, 2.53, 1.36], [6.68, 3.84, 1.28], [4.41, 5.14, 1.32], [8.94, 2.53, 1.33], [11.18, 3.83, 1.32], [8.92, 5.14, 1.28], [7.82, 4.45, 3.59], [10.06, 5.76, 3.61], [7.8, 7.05, 3.59], [3.3, 4.44, 3.6], [5.57, 5.76, 3.59], [12.3, 7.06, 3.61], [5.59, 0.52, 3.6], [7.84, 1.84, 3.6], [5.57, 3.14, 3.61], [1.08, 0.52, 3.61], [3.34, 1.84, 3.61], [10.07, 3.14, 3.59], [8.98, 2.44, 5.86], [11.24, 3.75, 5.85], [8.95, 5.05, 5.86], [4.47, 2.45, 5.87], [6.72, 3.76, 5.85], [4.44, 5.05, 5.86], [11.22, 6.36, 5.85], [13.47, 7.69, 5.86], [6.72, 1.13, 5.88], [6.7, 6.38, 5.85], [8.96, 7.69, 5.87], [2.22, 1.14, 5.86], [1.12, 0.45, 8.1], [3.36, 1.74, 8.16], [10.12, 3.06, 8.15], [5.64, 0.42, 8.11], [7.88, 1.75, 8.16], [5.63, 3.02, 8.15], [3.34, 4.36, 8.12], [5.62, 5.71, 8.07], [12.34, 6.98, 8.11], [7.85, 4.36, 8.11], [10.13, 5.68, 8.11], [7.85, 6.99, 8.15], [6.75, 6.33, 10.33], [9.02, 7.55, 10.5], [2.18, 1.1, 10.48], [11.24, 6.3, 10.37], [13.5, 7.6, 10.22], [6.82, 1.03, 10.54], [4.53, 2.26, 10.34], [6.77, 3.73, 10.5], [4.66, 4.85, 10.17], [9.0, 2.41, 10.36], [11.27, 3.69, 10.53], [9.03, 4.98, 10.22], [4.32, 2.83, 12.84], [5.89, 5.28, 12.85], [7.41, 7.87, 12.73], [7.34, 2.57, 12.76], [8.83, 5.26, 12.7], [10.34, 7.89, 12.79], [10.41, 2.58, 12.79], [11.79, 5.25, 12.95], [13.36, 7.87, 12.71], [5.85, 1.78, 13.93], [7.38, 4.34, 13.92], [8.86, 7.0, 13.92], [8.89, 1.73, 13.91], [10.31, 4.32, 13.94], [11.88, 7.0, 13.95], [2.89, 1.75, 13.93], [4.36, 4.4, 14.13], [5.85, 7.0, 13.92], [4.38, 0.89, 15.11], [5.9, 3.48, 15.18], [7.38, 6.11, 15.09], [7.39, 0.86, 15.14], [8.86, 3.47, 15.08], [10.33, 6.12, 15.14], [1.39, 0.85, 15.12], [2.83, 3.47, 15.19], [4.35, 6.11, 15.2], [10.37, 7.84, 16.37], [7.39, 2.58, 16.38], [8.87, 5.2, 16.34], [13.38, 7.84, 16.38], [10.39, 2.57, 16.38], [11.88, 5.23, 16.4], [7.35, 7.84, 16.37], [4.38, 2.59, 16.4], [5.87, 5.22, 16.39], [8.87, 6.96, 17.57], [5.89, 1.7, 17.66], [7.37, 4.31, 17.58], [11.88, 6.94, 17.64], [8.91, 1.71, 17.6], [10.41, 4.31, 17.58], [5.87, 6.94, 17.62], [2.9, 1.7, 17.65], [4.37, 4.32, 17.66], [13.23, 5.05, 11.79]]}, "run_times": ["search for forms and paths on the learned potential PET-MAD (136 atoms): 1,169 s on 16 vCPUs (AMD EPYC).", "r²SCAN relaxations of forms, paths and saddles in the DFT code, 32 runs (82 to 136 atoms): 167 to 6,054 s each on 8 vCPUs (AMD EPYC, Intel Xeon).", "search for forms and paths on the learned potential PET-MAD, 16 runs (82 to 136 atoms): 3 to 990 s each on 8 vCPUs (AMD EPYC, Intel Xeon).", "r²SCAN single point, with a search for lower electronic states, in the DFT code, 10 runs (136 to 433 atoms): 37 to 108 s each on one H100.", "PBEsol stresses of the perfect crystal, for its lattice, in the DFT code (3 atoms): 22 s on 16 vCPUs (AMD EPYC).", "PBEsol single point, with a search for lower electronic states, in the DFT code, 4 runs (136 to 433 atoms): 23 to 39 s each on one H100.", "RPBE stresses of the perfect crystal, for its lattice, in the DFT code (3 atoms): 25 s on 16 vCPUs (AMD EPYC).", "RPBE single point, with a search for lower electronic states, in the DFT code, 4 runs (136 to 433 atoms): 24 to 43 s each on one H100.", "r²SCAN single point, with a search for lower electronic states, in the DFT code (135 atoms): 47 s on one H200.", "PBEsol single point, with a search for lower electronic states, in the DFT code (135 atoms): 23 s on one H200.", "RPBE single point, with a search for lower electronic states, in the DFT code (135 atoms): 27 s on one H200.", "r²SCAN single point, with a search for lower electronic states, in the DFT code, 8 runs (81 to 82 atoms): 313 to 1,360 s each on 8 vCPUs (AMD EPYC, Intel Xeon).", "PBEsol single point, with a search for lower electronic states, in the DFT code, 4 runs (81 to 82 atoms): 125 to 681 s each on 8 vCPUs (AMD EPYC, Intel Xeon).", "RPBE single point, with a search for lower electronic states, in the DFT code, 4 runs (81 to 82 atoms): 126 to 342 s each on 8 vCPUs (AMD EPYC, Intel Xeon).", "r²SCAN relaxation (82 atoms): 91 s on 8 vCPUs (AMD EPYC).", "r²SCAN relaxation (433 atoms): 19 s on one H100."]}